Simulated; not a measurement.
{"formula": "CsAtCl6", "space_group": "R-3m", "property": "Bader charges", "method": {"name": "r²SCAN+rVV10, with Bader's analysis of the density", "program": "our DFT code", "known_error": "In our tests on over 100 crystals, our DFT code's and VASP's mean charges of an element differed by 0.01 e in the median, and by about 0.3 e at most, in perchlorates, where our DFT code's match a calculation with all the electrons."}, "notes": ["A Bader charge is not an oxidation state: in a salt it's usually smaller, and in an alloy it also counts how the atoms share the space.", "Our own script averages the atoms' charges, and gives any maximum of the density on a bond between two like atoms of a non-metal or metalloid to those atoms.", "The values leave out spin–orbit coupling.", "The remaining notes are on the crystal's structure and ground state.", "Nearly all the compounds of At from which the hull is built are copies of like elements' compounds, so a missing competing phase is likelier than usual.", "Spin–orbit coupling, left out unless a result names it, is strong in At. In our r²SCAN tests it raised four astatides' formation energies by 0.2 eV per At atom, lowered KAtF₄'s by as much, and narrowed the astatides' gaps by up to 0.9 eV.", "The gap of a halide in r²SCAN+rVV10 is typically 25 to 35% too narrow, by our tests.", "With spin–orbit coupling a gap in r²SCAN+rVV10 is usually too narrow, so it needn't be nearer the real one than the gap without."], "values": {"mean_charges_e": {"Cs": 0.89, "At": 2.12, "Cl": -0.5}, "mean_basin_volumes_Å3": {"Cs": 36.7, "At": 18.0, "Cl": 33.2}}, "structure": {"cell": {"a": 9.91, "c": 8.994}, "sites": [["Cs", "3a", 0, 0, 0], ["At", "3b", 0, 0, 0.5], ["Cl", "18h", 0.1194, 0.8806, 0.6679]], "relaxed_in": "r²SCAN+rVV10", "starting_structure": "a guess, made by putting other elements into another crystal's structure, with its cell estimated from like compounds, by learned potentials and a fit to DFT's volumes"}, "ground_state": {"method": "r²SCAN+rVV10", "program": "our DFT code", "energy_above_hull_meV_per_atom": 0, "magnetic_order": "none"}, "run_times": {"this_property": ["Our DFT code, r²SCAN+rVV10 single point with Bader charges (8 atoms, 160 k-points): 25 s on 4 vCPUs (Intel Xeon)."]}}